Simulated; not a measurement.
{"formula": "GaAlS3", "space_group": "Pnma", "property": "Bader charges", "method": {"name": "r²SCAN, with Bader's analysis of the density", "program": "our DFT code", "known_error": "In our tests on over 100 crystals, our DFT code's and VASP's mean charges of an element differed by 0.01 e in the median, and by about 0.3 e at most, in perchlorates, where our DFT code's match a calculation with all the electrons."}, "notes": ["Sites are numbered by element in the order of the structure's list, and are given only where an element's atoms differ by 0.05 e or more.", "A Bader charge is not an oxidation state: in a salt it's usually smaller, and in an alloy it also counts how the atoms share the space.", "Our own script averages the atoms' charges, and gives any maximum of the density on a bond between two like atoms of a non-metal or metalloid to those atoms.", "The remaining notes are on the crystal's structure and ground state.", "The gap in r²SCAN is typically 20 to 30% too narrow, by our tests."], "values": {"mean_charges_e": {"Ga": 1.32, "Al": 2.36, "S": -1.23}, "charges_of_unlike_sites_e": {"S1": -1.28, "S2": -1.05, "S3": -1.35}, "mean_basin_volumes_Å3": {"Ga": 12.4, "Al": 4.7, "S": 28.6}}, "structure": {"cell": {"a": 9.839, "b": 3.57, "c": 11.886}, "sites": [["Ga", "4c", 0.2359, 0.25, 0.2035], ["Al", "4c", 0.3972, 0.25, 0.8901], ["S", "4c", 0.2631, 0.25, 0.3938], ["S", "4c", 0.4056, 0.25, 0.6837], ["S", "4c", 0.427, 0.25, 0.0961]], "relaxed_in": "r²SCAN", "starting_structure": "a guess, made by putting other elements into another crystal's structure, and relaxing or resizing it with learned potentials"}, "ground_state": {"method": "r²SCAN", "program": "our DFT code", "energy_above_hull_meV_per_atom": 0, "magnetic_order": "none"}, "run_times": {"this_property": ["Our DFT code, r²SCAN single point with Bader charges (20 atoms, 96 k-points): 46 s on 4 vCPUs (AMD EPYC)."]}}